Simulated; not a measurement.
{"material": "P4₂/mnm SnO₂(100) on Cmcm Ta₃N₅(001)", "family": "junctions of semiconductors and insulators", "design": {"substrate": "Ta3N5", "film": "SnO2", "fit": 1}, "method": "One abrupt interface between two stoichiometric slabs in vacuum, at 0 K, with the film strained to the substrate. Indices are on the axes of each space group's standard setting. Each crystal was relaxed beforehand in r²SCAN+rVV10 in VASP. The learned potential PET-MAD ranked its faces and endings, and with D3 chose the arrangement, and but for magnetic metals and some other magnets set the film's thinning and inner displacements and each slab's far face, which DFT holds as they are. r²SCAN+rVV10 in our DFT code (PAW, 480 eV, dipole correction) relaxed up to 6 Å on each side of the interface, and the same atoms of each slab alone, for up to three pairs of endings. The values are those of the pair with the highest work of separation less the cost of its two cuts, which is the potential's less what the bare slabs gain in DFT. Band edges are those of the unstrained bulk crystals in HSE06, plus any spin–orbit shift from r²SCAN in VASP, lined up by the atoms' potentials in each slab's middle, and followed to the interface along any field there.", "check_against_measurements": {"summary": "The valence offsets were compared with published measurements on 103 pairs, whatever face was measured, and the conduction offsets on 40, many of them derived from measured gaps. They were 0.91 and 0.93 eV off (root mean square). Half of the valence offsets were within 0.38 eV, but 19 missed by over 1 eV, and the worst by 3.9 eV. Sorted afterwards, those with a face that is said to be made neutral by a partly filled plane, or with a warning of a field, did no better than predicting no change, and those with a gap of over 6 eV were about 1.2 eV off. The work and the dipole are unchecked. About a fifth of the library was added after this comparison: most of its magnets, ordered alloys and semimetals, every crystal of over 24 atoms, and those with Pr, Nd or a noble gas.", "properties": {"valence offset": {"bar": "missed, with a mean error in a change of 0.92 eV, against a bar of 0.35 and 1.76 for predicting no change", "least_change_taken_as_resolved": "0.95 eV"}, "conduction offset": {"bar": "missed, with a mean error in a change of 0.70 eV, against a bar of 0.35 and 1.42 for predicting no change", "least_change_taken_as_resolved": "0.95 eV"}}}, "known_limit": "Our DFT code often warns that a k-mesh, which is shifted off Γ, lacks the crystal's symmetry. For 107 bulk crystals with that warning, the HSE06 gaps were within 0.1 eV of VASP's. Its effect on the slabs is untested.", "warnings": ["Nothing tests how far the two crystals would react in time, or whether this interface could be grown. Other faces, endings or oxygen contents can give very different values."], "caution": "Some of these results are doubtful; see the notes after them.", "substrate": {"formula": "Ta3N5", "space_group": "Cmcm", "lattice_lengths_A": [3.874, 10.24, 10.272], "face": "(001)", "cells_in_the_ending": 1, "outer_planes_before_relaxing": "TaN, N at 0.6 Å, TaN at 2.0 Å", "on_the_relaxed_bare_face": "each element's outermost atom lies at a depth of 0.0 Å for N and 0.2 Å for Ta", "hse06_gap_eV": 2.24, "r2scan_rvv10_gap_without_spin_orbit_coupling_eV": 1.58, "spin_orbit_coupling_included": true, "bare_ionisation_energy_eV": 5.39, "bare_electron_affinity_eV": 3.16}, "film": {"formula": "SnO2", "space_group": "P4_2/mnm", "lattice_lengths_A": [4.752, 4.752, 3.205], "face": "(100)", "cells_in_the_ending": 1, "outer_planes_before_relaxing": "O, Sn at 0.9 Å, O at 1.8 Å, O at 2.4 Å", "on_the_relaxed_bare_face": "each element's outermost atom lies at a depth of 0.0 Å for O and 1.0 Å for Sn", "note": "The lattice lengths are the unstrained crystal's, and the bare levels the strained film's.", "hse06_gap_eV": 2.85, "r2scan_rvv10_gap_without_spin_orbit_coupling_eV": 1.75, "spin_orbit_coupling_included": true, "bare_ionisation_energy_eV": 9.19, "bare_electron_affinity_eV": 6.34}, "fit": "4 cells of SnO₂(100) on 3 of Ta₃N₅(001), with [011] along [1-10], in 59.5 Å² and 216 atoms; the film is strained by +2.3% and −4.5% in the plane and +1.7% along its normal", "values": {"valence_offset_eV": -2.94, "conduction_offset_eV": -2.32, "work_of_separation_J_per_m2": 1.05, "shortest_distance_across_A": 2.06, "interface_dipole_eV": 0.86, "alignment": "a broken gap (type III), with the lower conduction edge in SnO₂ and the higher valence edge in Ta₃N₅"}, "standard_errors": {"valence_offset_eV": 0.2, "conduction_offset_eV": 0.2, "interface_dipole_eV": 0.2}, "definitions": {"valence_offset_eV": "The film's valence edge less the substrate's.", "conduction_offset_eV": "The film's conduction edge less the substrate's.", "work_of_separation_J_per_m2": "The energy to part the interface into two relaxed slabs, with the film still strained.", "shortest_distance_across_A": "The shortest distance between an atom of the substrate and one of the film.", "interface_dipole_eV": "How far joining raises the film's levels against the substrate's, from where a common vacuum level puts them.", "standard_errors": "Rough allowances for tied endings, a field in a slab, charge in r²SCAN's bands or a semimetal's gap on the k-mesh. They aren't statistical, and leave out the method's own error."}, "search": ["the learned potential PET-MAD, with D3's dispersion, relaxed 32 placings, and has a work of separation of 1.26 J/m² for this one", "Ta₃N₅ ends, before relaxing and in one cell of its face, in TaN, N at 0.6 Å, TaN at 2.0 Å", "SnO₂ ends, before relaxing and in one cell of its face, in O, Sn at 0.9 Å, O at 1.8 Å, O at 2.4 Å"], "other_endings": [], "bonding": "shortest distance across 2.06 Å (O–Ta, the film's atom first); contacts within 1.17 times their covalent radii and 0.7 Å of both atoms' shortest: O–Ta 5.0 per nm² at 2.06–2.26 Å, Sn–N 1.7 per nm² at 2.08 Å", "structure": {"cell_A": [[-1.937, 5.12, 0.0], [-9.685, -5.12, 0.0], [0.0, 0.0, 60.48]], "symbols": "Ta N N Ta N N N Ta Ta N N Ta N N N Ta Ta N N Ta N N N Ta Ta N N Ta N N N Ta Ta N N Ta N N N Ta Ta N N Ta N N N Ta Ta N N Ta N N N Ta Ta N N Ta N N N Ta Ta N N Ta N N N Ta Ta N N Ta N N N Ta Ta N N Ta N N N Ta Ta N N Ta N N N Ta Ta N N Ta N N N Ta Ta N N Ta N N N Ta Ta N N Ta N N N Ta O Sn O O Sn O O Sn O O Sn O O Sn O O Sn O O Sn O O Sn O O Sn O O Sn O O Sn O O Sn O O Sn O O Sn O O Sn O O Sn O O Sn O O Sn O O Sn O O Sn O O Sn O O Sn O O Sn O O Sn O O Sn O O Sn O O Sn O O Sn O O Sn O O Sn O O Sn O O Sn O", "substrate_atoms": 120, "positions_from_the_learned_potential_A": [[-3.88, 1.46, 7.91], [-5.81, 2.02, 7.64], [-3.88, -0.3, 8.36], [-3.87, -1.88, 9.47], [-3.87, 2.51, 9.58], [-3.87, -0.46, 10.97], [-5.81, 1.99, 11.38], [-3.87, 1.38, 11.58], [-3.87, -1.37, 12.79], [-3.87, 3.16, 12.93], [-3.87, 0.48, 13.4], [-3.87, 2.02, 14.74], [-5.81, 2.69, 14.74], [-3.87, 0.48, 16.08], [-3.87, 3.16, 16.55], [-3.87, -1.37, 16.69], [-3.87, 1.37, 17.92], [-5.81, 1.96, 18.06], [-3.87, -0.48, 18.53], [-3.87, -2.02, 19.88], [-3.87, 2.43, 19.88], [-3.87, -0.48, 21.22], [-5.81, 1.96, 21.69], [-3.87, 1.37, 21.83], [-3.87, -1.37, 23.06], [-3.87, 3.16, 23.2], [-3.87, 0.48, 23.67], [-3.87, 2.02, 25.01], [-5.81, 2.69, 25.01], [-3.87, 0.48, 26.36], [-3.87, 3.16, 26.82], [-3.87, -1.37, 26.96], [-3.86, 1.35, 28.21], [-5.82, 1.96, 28.33], [-3.89, -0.48, 28.78], [-3.93, -2.07, 30.28], [-3.86, 2.46, 30.15], [-3.89, -0.6, 31.52], [-5.87, 1.6, 31.68], [-3.89, 1.2, 31.8], [-9.69, -3.66, 7.91], [-1.94, 2.02, 7.64], [-1.94, 4.82, 8.36], [-1.94, 3.24, 9.47], [-9.69, -2.61, 9.58], [-1.94, 4.66, 10.97], [-1.94, 1.99, 11.38], [-9.68, -3.74, 11.58], [-1.94, 3.75, 12.79], [-9.69, -1.96, 12.93], [-9.69, -4.64, 13.4], [-9.69, -3.1, 14.74], [-1.94, 2.69, 14.74], [-9.69, -4.64, 16.08], [-9.69, -1.96, 16.55], [-1.94, 3.75, 16.69], [-9.69, -3.75, 17.92], [-1.94, 1.96, 18.06], [-1.94, 4.64, 18.53], [-1.94, 3.1, 19.88], [-9.69, -2.69, 19.88], [-1.94, 4.64, 21.22], [-1.94, 1.96, 21.69], [-9.69, -3.75, 21.83], [-1.94, 3.75, 23.06], [-9.69, -1.96, 23.2], [-9.69, -4.64, 23.67], [-9.69, -3.1, 25.01], [-1.94, 2.69, 25.01], [-9.69, -4.64, 26.36], [-9.69, -1.96, 26.82], [-1.94, 3.75, 26.96], [-9.7, -3.77, 28.21], [-1.92, 1.97, 28.37], [-1.92, 4.64, 28.79], [-1.92, 3.16, 30.32], [-9.61, -2.75, 30.23], [-1.8, 4.71, 31.51], [-1.95, 1.82, 31.91], [-9.71, -3.75, 31.97], [-7.75, 1.46, 7.91], [-7.75, -3.1, 7.64], [-7.75, -0.3, 8.36], [-7.75, -1.88, 9.47], [-5.81, -2.61, 9.58], [-7.75, -0.46, 10.97], [-7.75, -3.13, 11.38], [-7.75, 1.38, 11.58], [-7.75, -1.37, 12.79], [-5.81, -1.96, 12.93], [-7.75, 0.48, 13.4], [-7.75, 2.02, 14.74], [-7.75, -2.43, 14.74], [-7.75, 0.48, 16.08], [-5.81, -1.96, 16.55], [-7.75, -1.37, 16.69], [-7.75, 1.37, 17.92], [-7.75, -3.16, 18.06], [-7.75, -0.48, 18.53], [-7.75, -2.02, 19.88], [-5.81, -2.69, 19.88], [-7.75, -0.48, 21.22], [-7.75, -3.16, 21.69], [-7.75, 1.37, 21.83], [-7.75, -1.37, 23.06], [-5.81, -1.96, 23.2], [-7.75, 0.48, 23.67], [-7.75, 2.02, 25.01], [-7.75, -2.43, 25.01], [-7.75, 0.48, 26.36], [-5.81, -1.96, 26.82], [-7.75, -1.37, 26.96], [-7.73, 1.41, 28.21], [-7.77, -3.13, 28.3], [-7.63, -0.47, 28.76], [-7.74, -1.91, 30.13], [-5.91, -2.72, 30.19], [-8.24, -0.46, 31.27], [-7.56, -3.06, 32.52], [-7.75, 1.09, 32.04], [-4.33, -0.7, 52.84], [-2.86, 0.22, 51.82], [-4.84, 3.42, 50.98], [-3.94, 0.89, 50.24], [-5.72, 0.18, 49.38], [-1.65, -0.55, 48.49], [-4.55, -0.55, 47.86], [-2.81, 0.19, 46.97], [-4.97, 3.5, 46.05], [-4.0, 0.94, 45.47], [-5.72, 0.19, 44.55], [-1.63, -0.56, 43.63], [-4.53, -0.56, 43.06], [-2.81, 0.19, 42.14], [-4.97, 3.5, 41.22], [-4.0, 0.94, 40.64], [-5.72, 0.19, 39.72], [-1.64, -0.56, 38.82], [-4.6, -0.59, 38.2], [-2.86, 0.21, 37.43], [-3.15, -1.52, 36.3], [-4.1, 1.07, 36.09], [-5.62, 0.23, 34.95], [-1.47, -0.67, 34.01], [-2.4, 1.86, 52.84], [-10.61, -2.34, 51.82], [-0.97, 0.86, 50.98], [-2.01, 3.45, 50.24], [-3.78, 2.74, 49.38], [-9.4, -3.11, 48.49], [-2.61, 2.01, 47.86], [-10.56, -2.37, 46.97], [-1.09, 0.94, 46.05], [-2.06, 3.5, 45.47], [-3.78, 2.75, 44.55], [-9.38, -3.12, 43.63], [-2.6, 2.0, 43.06], [-10.56, -2.37, 42.14], [-1.09, 0.94, 41.22], [-2.06, 3.5, 40.64], [-3.78, 2.75, 39.72], [-9.34, -3.13, 38.79], [-2.57, 2.05, 38.23], [-10.48, -2.4, 37.33], [-1.1, 0.87, 36.53], [-1.9, 3.39, 35.8], [-3.7, 2.81, 35.06], [-9.68, -3.26, 33.97], [-10.14, -0.7, 52.84], [-8.67, 0.22, 51.82], [-8.72, -1.7, 50.98], [-9.75, 0.89, 50.24], [-9.59, -4.94, 49.38], [-7.46, -0.55, 48.49], [-10.36, -0.55, 47.86], [-8.63, 0.19, 46.97], [-8.84, -1.62, 46.05], [-9.81, 0.94, 45.47], [-9.59, -4.93, 44.55], [-7.44, -0.56, 43.63], [-10.35, -0.56, 43.06], [-8.63, 0.19, 42.14], [-8.84, -1.62, 41.22], [-9.81, 0.94, 40.64], [-9.59, -4.93, 39.72], [-7.45, -0.56, 38.75], [-10.35, -0.53, 38.13], [-8.62, 0.18, 37.2], [-8.79, -1.62, 36.2], [-9.76, 0.92, 35.59], [-9.66, -4.94, 35.05], [-7.21, 0.02, 33.75], [-6.27, -3.26, 52.84], [-4.8, -2.34, 51.82], [-6.78, 0.86, 50.98], [-5.88, -1.67, 50.24], [-7.65, -2.38, 49.38], [-5.52, 2.01, 48.49], [-6.49, -3.11, 47.86], [-4.75, -2.37, 46.97], [-6.91, 0.94, 46.05], [-5.94, -1.62, 45.47], [-7.66, -2.37, 44.55], [-5.5, 2.0, 43.63], [-6.47, -3.12, 43.06], [-4.75, -2.37, 42.14], [-6.91, 0.94, 41.22], [-5.94, -1.62, 40.64], [-7.66, -2.37, 39.72], [-5.5, 2.0, 38.75], [-6.53, -3.11, 38.11], [-4.8, -2.38, 37.28], [-6.86, 0.93, 36.38], [-5.87, -1.71, 35.47], [-7.78, -2.33, 34.49], [-4.42, 1.46, 33.75]], "relaxed_positions_A": [[-3.88, 1.46, 7.91], [-5.81, 2.02, 7.64], [-3.88, -0.3, 8.36], [-3.87, -1.88, 9.47], [-3.87, 2.51, 9.58], [-3.87, -0.46, 10.97], [-5.81, 1.99, 11.38], [-3.87, 1.38, 11.58], [-3.87, -1.37, 12.79], [-3.87, 3.16, 12.93], [-3.87, 0.48, 13.4], [-3.87, 2.02, 14.74], [-5.81, 2.69, 14.74], [-3.87, 0.48, 16.08], [-3.87, 3.16, 16.55], [-3.87, -1.37, 16.69], [-3.87, 1.37, 17.92], [-5.81, 1.96, 18.06], [-3.87, -0.48, 18.53], [-3.87, -2.02, 19.88], [-3.87, 2.43, 19.88], [-3.87, -0.48, 21.22], [-5.81, 1.96, 21.69], [-3.87, 1.37, 21.83], [-3.87, -1.37, 23.06], [-3.87, 3.16, 23.2], [-3.87, 0.48, 23.67], [-3.87, 2.02, 25.01], [-5.81, 2.69, 25.01], [-3.87, 0.48, 26.36], [-3.87, 3.16, 26.82], [-3.87, -1.37, 26.96], [-3.87, 1.37, 28.19], [-5.83, 1.96, 28.35], [-3.91, -0.48, 28.79], [-3.93, -2.03, 30.27], [-3.86, 2.49, 30.15], [-3.86, -0.62, 31.59], [-5.88, 1.58, 31.64], [-3.9, 1.21, 31.78], [-9.69, -3.66, 7.91], [-1.94, 2.02, 7.64], [-1.94, 4.82, 8.36], [-1.94, 3.24, 9.47], [-9.69, -2.61, 9.58], [-1.94, 4.66, 10.97], [-1.94, 1.99, 11.38], [-9.68, -3.74, 11.58], [-1.94, 3.75, 12.79], [-9.69, -1.96, 12.93], [-9.69, -4.64, 13.4], [-9.69, -3.1, 14.74], [-1.94, 2.69, 14.74], [-9.69, -4.64, 16.08], [-9.69, -1.96, 16.55], [-1.94, 3.75, 16.69], [-9.69, -3.75, 17.92], [-1.94, 1.96, 18.06], [-1.94, 4.64, 18.53], [-1.94, 3.1, 19.88], [-9.69, -2.69, 19.88], [-1.94, 4.64, 21.22], [-1.94, 1.96, 21.69], [-9.69, -3.75, 21.83], [-1.94, 3.75, 23.06], [-9.69, -1.96, 23.2], [-9.69, -4.64, 23.67], [-9.69, -3.1, 25.01], [-1.94, 2.69, 25.01], [-9.69, -4.64, 26.36], [-9.69, -1.96, 26.82], [-1.94, 3.75, 26.96], [-9.71, -3.75, 28.19], [-1.93, 1.97, 28.38], [-1.93, 4.64, 28.8], [-1.95, 3.23, 30.3], [-9.64, -2.73, 30.23], [-1.84, 4.75, 31.54], [-1.98, 1.87, 31.96], [-9.75, -3.69, 31.97], [-7.75, 1.46, 7.91], [-7.75, -3.1, 7.64], [-7.75, -0.3, 8.36], [-7.75, -1.88, 9.47], [-5.81, -2.61, 9.58], [-7.75, -0.46, 10.97], [-7.75, -3.13, 11.38], [-7.75, 1.38, 11.58], [-7.75, -1.37, 12.79], [-5.81, -1.96, 12.93], [-7.75, 0.48, 13.4], [-7.75, 2.02, 14.74], [-7.75, -2.43, 14.74], [-7.75, 0.48, 16.08], [-5.81, -1.96, 16.55], [-7.75, -1.37, 16.69], [-7.75, 1.37, 17.92], [-7.75, -3.16, 18.06], [-7.75, -0.48, 18.53], [-7.75, -2.02, 19.88], [-5.81, -2.69, 19.88], [-7.75, -0.48, 21.22], [-7.75, -3.16, 21.69], [-7.75, 1.37, 21.83], [-7.75, -1.37, 23.06], [-5.81, -1.96, 23.2], [-7.75, 0.48, 23.67], [-7.75, 2.02, 25.01], [-7.75, -2.43, 25.01], [-7.75, 0.48, 26.36], [-5.81, -1.96, 26.82], [-7.75, -1.37, 26.96], [-7.74, 1.41, 28.16], [-7.77, -3.13, 28.32], [-7.64, -0.47, 28.77], [-7.75, -1.89, 30.11], [-5.92, -2.71, 30.22], [-8.28, -0.46, 31.29], [-7.58, -3.08, 32.52], [-7.78, 1.14, 31.96], [-4.27, -0.64, 52.77], [-2.8, 0.27, 51.75], [-4.78, 3.48, 50.92], [-3.88, 0.94, 50.17], [-5.65, 0.24, 49.32], [-1.58, -0.49, 48.43], [-4.49, -0.49, 47.8], [-2.75, 0.25, 46.91], [-4.91, 3.55, 45.99], [-3.94, 0.99, 45.41], [-5.66, 0.25, 44.49], [-1.57, -0.5, 43.57], [-4.47, -0.5, 42.99], [-2.75, 0.25, 42.07], [-4.91, 3.55, 41.15], [-3.94, 0.99, 40.58], [-5.66, 0.25, 39.66], [-1.6, -0.48, 38.81], [-4.51, -0.54, 38.18], [-2.78, 0.26, 37.36], [-3.01, -1.53, 36.33], [-3.99, 1.07, 36.0], [-5.58, 0.26, 34.88], [-1.51, -0.56, 34.05], [-2.33, 1.92, 52.77], [-10.55, -2.29, 51.75], [-0.91, 0.92, 50.92], [-1.94, 3.5, 50.17], [-3.72, 2.8, 49.32], [-9.33, -3.05, 48.43], [-2.55, 2.07, 47.8], [-10.5, -2.31, 46.91], [-1.03, 0.99, 45.99], [-2.0, 3.55, 45.41], [-3.72, 2.81, 44.49], [-9.31, -3.06, 43.57], [-2.53, 2.06, 42.99], [-10.5, -2.31, 42.07], [-1.03, 0.99, 41.15], [-2.0, 3.55, 40.58], [-3.72, 2.81, 39.66], [-9.3, -3.05, 38.76], [-2.51, 2.11, 38.18], [-10.41, -2.33, 37.26], [-0.99, 0.92, 36.52], [-1.84, 3.47, 35.74], [-3.63, 2.85, 34.99], [-9.71, -3.1, 33.99], [-10.08, -0.64, 52.77], [-8.61, 0.27, 51.75], [-8.65, -1.64, 50.92], [-9.69, 0.94, 50.17], [-9.53, -4.88, 49.32], [-7.4, -0.49, 48.43], [-10.3, -0.49, 47.8], [-8.56, 0.25, 46.91], [-8.78, -1.57, 45.99], [-9.75, 0.99, 45.41], [-9.53, -4.87, 44.49], [-7.38, -0.5, 43.57], [-10.28, -0.5, 42.99], [-8.56, 0.25, 42.07], [-8.78, -1.57, 41.15], [-9.75, 0.99, 40.58], [-9.53, -4.87, 39.66], [-7.41, -0.5, 38.71], [-10.28, -0.48, 38.1], [-8.57, 0.26, 37.13], [-8.71, -1.57, 36.19], [-9.72, 0.99, 35.53], [-9.62, -4.86, 34.96], [-7.21, -0.09, 33.77], [-6.21, -3.2, 52.77], [-4.74, -2.29, 51.75], [-6.72, 0.92, 50.92], [-5.82, -1.62, 50.17], [-7.59, -2.32, 49.32], [-5.46, 2.07, 48.43], [-6.42, -3.05, 47.8], [-4.69, -2.31, 46.91], [-6.84, 0.99, 45.99], [-5.87, -1.57, 45.41], [-7.59, -2.31, 44.49], [-5.44, 2.06, 43.57], [-6.41, -3.06, 42.99], [-4.69, -2.31, 42.07], [-6.84, 0.99, 41.15], [-5.87, -1.57, 40.58], [-7.59, -2.31, 39.66], [-5.45, 2.06, 38.73], [-6.46, -3.05, 38.08], [-4.73, -2.31, 37.21], [-6.78, 0.98, 36.35], [-5.76, -1.66, 35.45], [-7.76, -2.2, 34.4], [-4.5, 1.59, 33.71]], "largest_force_eV_per_A": 0.049}, "notes_on_the_results": {"warnings": ["The slab of SnO₂ carries a field, by which its levels are put 0.13 eV lower at the interface than in its middle. The values are less sure for that.", "In r²SCAN's narrower gaps the two crystals' bands overlap, so charge that passes between them may make the offsets too small."]}, "run_times": ["structure search with the learned potential PET-MAD and D3 (216 atoms): 574 s on 16 vCPUs (AMD EPYC).", "r²SCAN+rVV10 potentials and edges of a bulk crystal in our DFT code, 2 runs (6 to 16 atoms): 6 s each on 16 vCPUs (AMD EPYC, Intel Xeon).", "HSE06 band edges of a bulk crystal in our DFT code, 2 runs (6 to 16 atoms): 5 to 13 s each on 16 vCPUs (AMD EPYC).", "r²SCAN+rVV10 relaxation of a slab in our DFT code, 3 runs (96 to 216 atoms): 96 to 1,152 s each on 16 vCPUs (AMD EPYC).", "r²SCAN+rVV10 single point of a slab in our DFT code, 3 runs (96 to 216 atoms): 41 to 231 s each on 16 vCPUs (AMD EPYC)."]}